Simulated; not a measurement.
{"formula": "SrRh2(P2O7)2", "space_group": "P-1", "property": "Bader charges", "method": {"name": "r²SCAN, with Bader's analysis of the density", "program": "our DFT code", "known_error": "In our tests on over 100 crystals, our DFT code's and VASP's mean charges of an element differed by 0.01 e in the median, and by about 0.3 e at most, in perchlorates, where our DFT code's match a calculation with all the electrons."}, "notes": ["Sites are numbered by element in the order of the structure's list, and are given only where an element's atoms differ by 0.05 e or more.", "A Bader charge is not an oxidation state: in a salt it's usually smaller, and in an alloy it also counts how the atoms share the space.", "Our own script averages the atoms' charges, and gives any maximum of the density on a bond between two like atoms of a non-metal or metalloid to those atoms.", "The remaining notes are on the crystal's structure and ground state.", "In our tests on compounds of Rh, Ir, Pd, Pt or Au with oxygen or a halogen, the gap in r²SCAN was typically 30 to 50% narrower than HSE06's, which may itself be too wide."], "structure": {"cell": {"a": 4.785, "b": 7.136, "c": 7.758, "alpha": 91.18, "beta": 91.66, "gamma": 107.78}, "sites": [["Sr", "1a", 0, 0, 0], ["Rh", "1b", 0, 0, 0.5], ["Rh", "1e", 0.5, 0.5, 0], ["P", "2i", 0.0507, 0.6309, 0.7617], ["P", "2i", 0.3784, 0.7593, 0.3073], ["O", "2i", 0.0892, 0.3522, 0.0646], ["O", "2i", 0.1043, 0.8272, 0.677], ["O", "2i", 0.1759, 0.8901, 0.2968], ["O", "2i", 0.1789, 0.5404, 0.3488], ["O", "2i", 0.3377, 0.5852, 0.7839], ["O", "2i", 0.3969, 0.1974, 0.5471], ["O", "2i", 0.4986, 0.758, 0.124]], "relaxed_in": "r²SCAN", "starting_structure": "a guess, made by putting other elements into another crystal's structure, and relaxing or resizing it with learned potentials"}, "values": {"mean_charges_e": {"Sr": 1.72, "Rh": 1.56, "P": 3.88, "O": -1.45}, "charges_of_unlike_sites_e": {"Rh1": 1.6, "Rh2": 1.52, "O1": -1.44, "O2": -1.45, "O3": -1.43, "O4": -1.6, "O5": -1.41, "O6": -1.41, "O7": -1.44}, "mean_basin_volumes_Å3": {"Sr": 17.9, "Rh": 11.6, "P": 2.8, "O": 14.3}}, "ground_state": {"method": "r²SCAN", "program": "our DFT code", "energy_above_hull_meV_per_atom": 0, "magnetic_order": "none"}, "run_times": {"this_property": ["Our DFT code, r²SCAN single point with Bader charges (21 atoms, 168 k-points): 23 s on 16 vCPUs (AMD EPYC)."]}}